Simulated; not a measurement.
{"formula": "Sr2Pt7O18", "space_group": "P-1", "property": "band gap", "method": {"name": "HSE06, without phonons or spin–orbit coupling", "program": "dft", "known_error": "We have no test on such magnets, and in our tests on 44 magnetic insulators of 3d metals HSE06 missed the measured gap by 0.7 eV on average."}, "notes": ["The least direct gap is taken within one spin.", "HSE06's band edges were sought on its k-mesh, at points where the ground state's bands lie at or near their edges, and where its own levels pointed to a narrower gap. So a place that symmetry doesn't fix is usually taken from those bands, and is only rough.", "HSE06 with spin–orbit coupling isn't set up here for magnets.", "Spin–orbit coupling, which is left out, may change this gap.", "Coordinates of k are in the reciprocal axes of the conventional cell.", "The remaining notes are on the crystal's structure and ground state.", "Without a U, r²SCAN can turn an insulating oxide or halide with moments into a metal.", "r²SCAN can give a metal moments that are too large, or that the real one lacks, and can choose the wrong order."], "caution": "Some of these results are doubtful; see the notes after them.", "values": {"band_gap_eV": 0.64, "gap_type": "indirect", "valence_top_at": "near k = (0.08, 0.05, −0.32)", "conduction_bottom_at": "zone-boundary point k = (−0.5, 0.5, 0.5)", "least_direct_gap_eV": 0.68, "least_direct_gap_at": "near k = (0.17, 0.05, −0.4)", "band_gap_with_spin_orbit_eV": null, "sizes_of_the_largest_moments_within_atomic_spheres_μB": {"O": 0.57, "Pt": 0.29}}, "structure": {"cell": {"a": 6.687, "b": 7.058, "c": 7.437, "alpha": 92.02, "beta": 96.83, "gamma": 114.25}, "sites": [["Sr", "2i", 0.3195, 0.6908, 0.1138], ["Pt", "1a", 0, 0, 0], ["Pt", "2i", 0.1764, 0.3808, 0.7002], ["Pt", "2i", 0.1939, 0.8755, 0.683], ["Pt", "2i", 0.3987, 0.2857, 0.3855], ["O", "2i", 0.0771, 0.2828, 0.9318], ["O", "2i", 0.0892, 0.6008, 0.7824], ["O", "2i", 0.0916, 0.104, 0.2645], ["O", "2i", 0.1215, 0.7765, 0.426], ["O", "2i", 0.2831, 1.0013, 0.9386], ["O", "2i", 0.3057, 0.1782, 0.6253], ["O", "2i", 0.3065, 0.5109, 0.4765], ["O", "2i", 0.4829, 0.5599, 0.8236], ["O", "2i", 0.496, 0.0716, 0.3201]], "relaxed_in": "r²SCAN", "starting_structure": "a guess, made by putting other elements into another crystal's structure, and relaxing or resizing it with learned potentials"}, "ground_state": {"method": "r²SCAN", "program": "dft", "energy_above_hull_meV_per_atom": 0, "band_gap_eV": 0.0, "band_gap_with_spin_orbit_eV": 0.0, "magnetic_order": "ferromagnetic", "kind_of_order_is_decided_in_this_method": false}, "notes_on_the_results": {"notes": ["Both edges belong to the minority spin.", "HSE06 can hold up moments and open a false gap in a compound of a 4d or 5d metal that is really a metal, as many ruthenates and molybdates are.", "The structure was relaxed as a metal's, since r²SCAN leaves it no gap.", "The remaining notes are on the crystal's structure and ground state.", "The magnetic order is undecided, since the lowest states are too close to rank with confidence.", "Spin–orbit coupling takes the ground state's density of states at the Fermi level from 0.18 to 0.26 per eV per atom."]}, "run_times": {"this_property": ["HSE06 single point with band energies, 2 runs (27 atoms, 48 k-points, spin-polarised): 2.1 min (bands at 7 k-points) and 4.0 min (bands at 14 k-points) on 32 vCPUs.", "PBEsol+U single point, 6 runs (27 atoms, 8 k-points, spin-polarised): 15 to 21 s each on 4 vCPUs (AMD EPYC), summing to 1.7 min.", "PBEsol+U search for the lowest filling of the orbitals (27 atoms, 8 k-points, spin-polarised, light settings): 29 s on 4 vCPUs (AMD EPYC).", "HSE06 single point with band energies (27 atoms, 48 k-points, bands at 7 k-points, spin-polarised): 9.4 min on 32 vCPUs (AMD EPYC).", "Together these used 8.4 vCPU-hours."]}}